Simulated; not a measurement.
{"formula": "Ag2CdO4", "space_group": "I4_1/a", "property": "phonon spectrum", "method": {"name": "harmonic phonons by finite displacements in r²SCAN", "program": "The DFT code for the forces and phonopy 4.13 for the interpolation, with our own scripts for the force constants and sums", "known_error": "In our tests of r²SCAN on insulators without moments, the highest optical frequency at Γ, without any longitudinal shift, was typically 1.3% from the measured one (91 crystals) and the entropy at 298 K 1.2% (62), with nine in ten within about 6 and 4%, but one soft polar mode was 30% too low."}, "notes": ["The force constants are from frozen waves at 4 distinct wavevectors, on a superlattice that is at least 11 Å across.", "The LO–TO splitting is from Born charges and ε∞ found by perturbation theory with r²SCAN.", "The optical frequencies at Γ are without the shift of the longitudinal modes.", "The sums over the modes are given whether or not the crystal survives to each temperature, and leave out anharmonicity and thermal expansion.", "An instability between the calculated wavevectors could be missed, as could a weak one to a uniform strain.", "The Debye temperature is that of a Debye spectrum with the same mean frequency, and can lie far from the usual one, which rests on the sound waves.", "The dispersion's lines are in the reciprocal axes of the conventional cell, and run from Γ up to the wave that doubles the primitive cell. A point with * is interpolated, which is least sure for the lowest branches, and can make a real mode imaginary. At ζ = 0 the longitudinal modes have their shift for that direction.", "Wavevectors q are in the reciprocal axes of the conventional cell.", "The remaining notes are on the crystal's structure and ground state.", "The gap of an oxide of Zn, Cd, In or tetravalent Sn in r²SCAN is often half the real one."], "structure": {"origin_choice": 2, "cell": {"a": 5.874, "c": 10.033}, "sites": [["Ag", "8c", 0, 0, 0], ["Cd", "4b", 0, 0.25, 0.625], ["O", "16f", 0.1541, 0.0503, 0.8245]], "relaxed_in": "r²SCAN", "starting_structure": "a guess, made by putting other elements into another crystal's structure, and relaxing or resizing it with learned potentials"}, "values": {"has_imaginary_modes": false, "highest_frequency_cm-1": 648, "optical_frequencies_at_gamma_cm-1": [94, 104, 125, 125, 126, 126, 131, 149, 149, 154, 164, 171, 204, 211, 211, 259, 261, 261, 277, 325, 325, 350, 370, 440, 440, 454, 467, 500, 518, 518, 535, 542, 549, 549, 583, 597, 597, 602, 612], "highest_longitudinal_frequency_at_gamma_cm-1": 648, "frequencies_at_zone_boundary_cm-1": {"q = (0, 0, 1)": [63, 63, 74, 74, 94, 94, 117, 117, 120, 120, 156, 156, 168, 168, 170, 170, 194, 194, 285, 285, 296, 296, 314, 314, 333, 333, 453, 453, 466, 466, 486, 486, 510, 510, 567, 567, 583, 583, 604, 604, 622, 622], "q = (1/2, 0, 1/2)": [71, 74, 78, 86, 93, 103, 112, 125, 130, 133, 139, 146, 154, 167, 173, 176, 198, 236, 254, 267, 292, 303, 306, 327, 330, 349, 423, 445, 461, 477, 484, 494, 527, 539, 554, 566, 572, 593, 600, 601, 602, 615], "q = (1/2, 1/2, 0)": [78, 78, 89, 89, 102, 102, 111, 111, 142, 142, 149, 149, 151, 151, 162, 162, 228, 228, 256, 256, 302, 302, 317, 317, 335, 335, 418, 418, 460, 460, 502, 502, 546, 546, 553, 553, 590, 590, 599, 599, 603, 603]}, "dispersion_cm-1": {"(ζ, 0, 0)": {"ζ = 0": [0, 0, 0, 94, 104, 125, 125, 126, 131, 132, 149, 154, 155, 164, 171, 204, 211, 213, 259, 261, 261, 277, 325, 333, 350, 370, 440, 440, 454, 467, 500, 518, 535, 535, 542, 549, 549, 583, 597, 602, 612, 628], "ζ = 1/2*": [60, 62, 88, 95, 96, 100, 114, 123, 124, 128, 141, 144, 156, 170, 171, 187, 200, 240, 245, 263, 292, 298, 312, 328, 329, 353, 433, 439, 450, 460, 500, 501, 530, 548, 550, 563, 569, 594, 594, 596, 607, 617], "ζ = 1": [63, 63, 74, 74, 94, 94, 117, 117, 120, 120, 156, 156, 168, 168, 170, 170, 194, 194, 285, 285, 296, 296, 314, 314, 333, 333, 453, 453, 466, 466, 486, 486, 510, 510, 567, 567, 583, 583, 604, 604, 622, 622]}, "(ζ, ζ, 0)": {"ζ = 0": [0, 0, 0, 94, 104, 125, 125, 126, 131, 132, 149, 154, 155, 164, 171, 204, 211, 213, 259, 261, 261, 277, 325, 333, 350, 370, 440, 440, 454, 467, 500, 518, 535, 535, 542, 549, 549, 583, 597, 602, 612, 628], "ζ = 1/4*": [47, 50, 89, 94, 96, 102, 118, 120, 131, 132, 140, 152, 159, 160, 167, 192, 210, 232, 249, 270, 280, 283, 321, 328, 336, 360, 426, 437, 455, 462, 493, 519, 539, 541, 544, 553, 567, 585, 596, 599, 607, 620], "ζ = 1/2": [78, 78, 89, 89, 102, 102, 111, 111, 142, 142, 149, 149, 151, 151, 162, 162, 228, 228, 256, 256, 302, 302, 317, 317, 335, 335, 418, 418, 460, 460, 502, 502, 546, 546, 553, 553, 590, 590, 599, 599, 603, 603]}, "(0, 0, ζ)": {"ζ = 0": [0, 0, 0, 104, 107, 125, 125, 126, 126, 131, 149, 149, 154, 164, 171, 204, 211, 211, 259, 261, 261, 277, 325, 325, 353, 370, 440, 440, 454, 467, 500, 518, 518, 535, 544, 549, 549, 583, 597, 597, 612, 648], "ζ = 1/2*": [38, 38, 82, 99, 106, 106, 110, 123, 124, 124, 137, 143, 143, 168, 171, 195, 195, 246, 247, 276, 276, 279, 328, 328, 336, 351, 445, 445, 461, 469, 498, 503, 503, 524, 559, 559, 559, 599, 600, 600, 603, 640], "ζ = 1": [63, 63, 74, 74, 94, 94, 117, 117, 120, 120, 156, 156, 168, 168, 170, 170, 194, 194, 285, 285, 296, 296, 314, 314, 333, 333, 453, 453, 466, 466, 486, 486, 510, 510, 567, 567, 583, 583, 604, 604, 622, 622]}}, "density_of_states": {"bin_width_cm-1": 40, "percent_of_modes": [0, 4, 13, 13, 8, 3, 6, 6, 7, 0, 4, 6, 5, 8, 9, 6, 0]}, "mean_frequency_cm-1": 318, "mean_frequency_by_element_cm-1": {"Ag": 206, "Cd": 111, "O": 426}, "debye_temperature_of_the_mean_frequency_K": 611, "widest_gap_cm-1": 46, "branch_groups": [{"branches": 26, "range_cm-1": [0, 370], "kinetic_energy_percent": {"Ag": 40, "O": 37, "Cd": 23}}, {"branches": 16, "range_cm-1": [416, 648], "kinetic_energy_percent": {"O": 90}}], "zero_point_energy_meV_per_atom": 59.2, "vibrational_free_energy_meV_per_atom": {"50 K": 59, "100 K": 57, "200 K": 45, "298 K": 26, "600 K": -71, "1000 K": -256}, "vibrational_entropy_J_per_K_mol_atoms": {"50 K": 1.9, "100 K": 6.5, "200 K": 15.3, "298 K": 22.6, "600 K": 37.9, "1000 K": 50.2}, "isochoric_heat_capacity_J_per_K_mol_atoms": {"50 K": 4.1, "100 K": 9.4, "200 K": 16.3, "298 K": 19.9, "600 K": 23.4, "1000 K": 24.4}, "isochoric_specific_heat_at_298_K_J_per_g_K": 0.355, "mean_on_site_force_constant_N_per_m": {"Ag": 400, "Cd": 93, "O": 192}, "rms_displacement_along_one_axis_at_298_K_Å": {"Ag": 0.069, "Cd": 0.088, "O": 0.087}, "rms_displacement_along_one_axis_at_0_K_Å": {"Ag": 0.033, "Cd": 0.039, "O": 0.056}, "rms_displacement_by_axis_at_298_K_Å": {"Ag": {"c": 0.065, "perpendicular to c": 0.071}, "Cd": {"c": 0.096, "perpendicular to c": 0.083}, "O": {"c": 0.079, "perpendicular to c": 0.09}}}, "ground_state": {"method": "r²SCAN", "program": "dft", "energy_above_hull_meV_per_atom": 0, "magnetic_order": "none"}, "notes_on_the_results": {"notes": ["The zone's boundary is listed only where a wave doubles the cell. The softest mode there has 50% of its kinetic energy on Ag, 31% on Cd and 19% on O, and moves the atoms mostly perpendicular to c."]}, "run_times": {"this_property": ["r²SCAN single point, 15 runs (14 atoms, 128 k-points): 12 to 31 s each on 4 vCPUs (AMD EPYC), summing to 6.8 min.", "r²SCAN single point, 41 runs (28 atoms, 64 k-points): 15 to 27 s each on 16 vCPUs (AMD EPYC), summing to 15 min.", "r²SCAN DFPT permittivity and Born charges with their ground state (14 atoms, 128 k-points, further k-points of its own for the field's response): 15 s on 16 vCPUs (AMD EPYC).", "phonopy, phonon spectrum and thermal properties from given force constants (14 atoms): 5 s on 4 vCPUs (AMD EPYC).", "phonopy, phonon density of states from given force constants (14 atoms): 3 s on 4 vCPUs (AMD EPYC).", "phonopy, phonon dispersion from given force constants (14 atoms): 3 s on 4 vCPUs (AMD EPYC).", "Together these used 4.5 vCPU-hours."]}}